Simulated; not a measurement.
{"series": "Selective deposition: each precursor on a layer of OctSH [1-octanethiol] on bare TiN(100)", "what_changes": "the precursor", "about": "These values are gathered from the members' own records, and the series may have further members that aren't given here. A pair of members is compared in the methods that have both. The methods disagree on it if two put it in opposite orders, each by more than any stated margin, and it's otherwise too close to tell if one is within that margin. Signs are counted likewise. A percentage is null where the mean size is within the margin. Agreement between methods doesn't show that they're right.", "quantities": [{"quantity": "the whole precursor's adsorption energy on the full layer, in eV", "methods_and_checks": ["Plane-wave PAW DFT on slabs in the DFT code. Learned potentials proposed the structures, r²SCAN+rVV10 converged them, and any other method is a single point on those. Energies have no zero-point terms. Each member has the fastest of its searched reactions, by transition-state theory at 250 °C and 10 Pa, so the sort can change along the series. A product can fall back until its by-product leaves, or until a further step uses it up, which is assumed to take a second. An H atom that splits off an arriving molecule on a metal is assumed not to return. The layer is one packing in a small periodic cell, on an ideal slab, and a missing molecule repeats in every cell. A real layer has a range of gaps, and boundaries and dirt, and can spread aside to make room. A co-reactant can also change it, as by hydrolysing a silane's remaining ligands. So these numbers don't say whether a real film grows. No barrier in a layer has been checked against a measurement. Forty cases on layers were searched again, from another seed and with twice the effort. In r²SCAN+rVV10, 76 bound states moved by 0.06 eV on average (5% of the binding), and three were lower by 0.2 to 0.9 eV. 126 reactions' tops moved by 0.15 eV (13% of their mean distance from the gas's level): 12 were lower by 0.2 to 1.3 eV, and 14 higher by 0.2 to 1.0. So the fastest rate at 250 °C moved over a hundredfold on 17 of 75 faces. Both searches share their potentials and their rules for sites, and can miss the same path. These are calculated steps on ideal slabs, and no forecast of whether or where a film grows, even where the methods agree. A rule that we built on such steps called 22 of 50 published cases of selective deposition rightly (44%), where always saying “no selectivity” gets 25."], "members": [{"member": "MoCl₅ [molybdenum pentachloride]", "r²SCAN+rVV10": -0.81, "rev-vdW-DF2": -0.67, "optB88-vdW": -0.88}, {"member": "MoO₂Cl₂ [dichlorodioxomolybdenum]", "r²SCAN+rVV10": -0.35, "rev-vdW-DF2": -0.3, "optB88-vdW": -0.43}, {"member": "RuO₄ [ruthenium tetroxide]", "r²SCAN+rVV10": -0.56, "rev-vdW-DF2": -0.42, "optB88-vdW": -0.57}]}, {"quantity": "the energy of the fastest reaction's top on the full layer, from the reactants, in eV"}, {"quantity": "the whole precursor's adsorption energy on the layer with one molecule missing, in eV", "methods_and_checks": ["Plane-wave PAW DFT on slabs in the DFT code. Learned potentials proposed the structures, r²SCAN+rVV10 converged them, and any other method is a single point on those. Energies have no zero-point terms. Each member has the fastest of its searched reactions, by transition-state theory at 250 °C and 10 Pa, so the sort can change along the series. A product can fall back until its by-product leaves, or until a further step uses it up, which is assumed to take a second. An H atom that splits off an arriving molecule on a metal is assumed not to return. The layer is one packing in a small periodic cell, on an ideal slab, and a missing molecule repeats in every cell. A real layer has a range of gaps, and boundaries and dirt, and can spread aside to make room. A co-reactant can also change it, as by hydrolysing a silane's remaining ligands. So these numbers don't say whether a real film grows. No barrier in a layer has been checked against a measurement. Forty cases on layers were searched again, from another seed and with twice the effort. In r²SCAN+rVV10, 76 bound states moved by 0.06 eV on average (5% of the binding), and three were lower by 0.2 to 0.9 eV. 126 reactions' tops moved by 0.15 eV (13% of their mean distance from the gas's level): 12 were lower by 0.2 to 1.3 eV, and 14 higher by 0.2 to 1.0. So the fastest rate at 250 °C moved over a hundredfold on 17 of 75 faces. Both searches share their potentials and their rules for sites, and can miss the same path. These are calculated steps on ideal slabs, and no forecast of whether or where a film grows, even where the methods agree. A rule that we built on such steps called 22 of 50 published cases of selective deposition rightly (44%), where always saying “no selectivity” gets 25."], "members": [{"member": "MoCl₅ [molybdenum pentachloride]", "note": "It's held by a transfer of charge, with no bond, and so this depends on its coverage.", "r²SCAN+rVV10": -0.99, "rev-vdW-DF2": -0.92, "optB88-vdW": -1.14}, {"member": "MoO₂Cl₂ [dichlorodioxomolybdenum]", "r²SCAN+rVV10": -0.44, "rev-vdW-DF2": -0.39, "optB88-vdW": -0.56}, {"member": "RuO₄ [ruthenium tetroxide]", "r²SCAN+rVV10": -5.81, "rev-vdW-DF2": -4.76, "optB88-vdW": -5.21}]}, {"quantity": "the energy of the fastest reaction's top on the layer with one molecule missing, from the reactants, in eV"}]}